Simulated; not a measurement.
{"subject": "The ideal tensile strength of the Σ9 (221)[1-10] symmetric tilt boundary of NiAl (CsCl type), with B as an interstitial", "series": ["Tensile strength of the Σ9 (221)[1-10] symmetric tilt boundary of NiAl (CsCl type) with guests, at 4.1 atoms per nm²", "Tensile strength of grain boundaries of NiAl (CsCl type) with B as an interstitial"], "method": "Plane-wave PAW DFT in VASP 6.6.1 (our patched build, which its runs name), at 0 K, without vibrations or spin–orbit coupling. A periodic bicrystal is stretched along its boundaries' normal, with its width held at the bulk's and no shear strain, and its atoms are relaxed at each step. The strength is the highest normal stress on that path. r²SCAN, PBEsol and RPBE each have a path of their own, on their own lattice and with their own random shaking. The cell is too small for a crack or a dislocation to start locally, so this is an ideal strength, far above a real one. The cell has 56 sites, is 4.0 Å across at its narrowest, and has two equivalent boundaries about 14 Å apart. Their starting form was proposed by a search on potentials, relaxed by DFT in our DFT code, and scaled to VASP's lattice. Strains count from that clean cell's height. Each boundary has one B atom for every 0.25 nm², started at the site that was lowest for it in a wider cell, though another may be lower at this coverage. Whether so much would gather there isn't tested. A large guest's path starts compressed, and that of a small one on a site may start stretched. The clean boundary is pulled in the same cell, which may be wider than its smallest repeat, and so weaker. The steps are of 3% strain, until the stress has fallen by a fifth, or for three steps after its highest. A bicrystal goes on past such a fall while it has slid more than it has opened, and for up to six steps after its highest while its stress is rising again. Two more, of 1.5% and 0.75%, then start from the highest point so far, and from any earlier peak that it fell a fifth from. Each step's start is shaken by 0.02 Å, and relaxed without symmetry, by an optimiser of ours, to 0.008 eV/Å, or until its stress is 30% under the highest. So a stress that is marked as not fully relaxed shows only where we stopped, and might have fallen to nothing. No test for saddles follows, and the highest point usually lies slightly past an instability. The datasets are Al, B and Ni, the cutoff is 450 eV, and the Gaussian smearing is 0.15 eV. The bicrystal's mesh is 7×5×1. Stresses are corrected for the basis's own (Pulay) stress, which was found from the bulk's energies, and is +0.1 GPa in r²SCAN. The k-points that are listed for the lattice's runs are counted before the crystal's symmetry reduced them. The paths have no spin. r²SCAN's highest point is also solved from a start with parallel moments on its transition metals, though a rough first run in PBEsol can remove weak ones.", "known_errors": "In our tests, other shaking and a finer k-mesh changed 15 strengths of six boundaries by a median 2%, but one by over 10% (Cu with Bi), and moved Cu's stresses before the peak by up to 9% of its strength, and Al's by about 5%. Merely rerunning an Ir boundary that rearranges changed its strength by up to 12%. Doubling the cell's narrow side lowered the strength of Mo's Σ5 (310) by 11%, and made the Σ3 (111) of Mo and W give way sooner too, but didn't change that of NiAl's Σ5 (310). A second code, our DFT code, with the unstretched cell's height and shear relaxed, gave seven r²SCAN strengths from 5% lower to 0.5% higher. ", "lab_check": "Guests' effects on this strength in compounds have no lab check.", "doubts": ["Some of these results are doubtful; see the notes after them."], "the_clean_boundary": {"strain_percent_and_stress_GPa": {"r²SCAN": [[0.0, 0.0], [3.0, 6.9], [6.0, 12.3], [9.0, 16.6], [12.0, 19.6], [15.0, 21.3], [18.0, 22.2], [19.5, 22.4], [20.25, 22.6], [21.0, 15.5, "not fully relaxed"]], "PBEsol": [[0.0, -0.1], [3.0, 6.6], [6.0, 12.0], [9.0, 16.1], [12.0, 18.9], [15.0, 20.4], [18.0, 21.4], [21.0, 22.1], [22.5, 22.3], [23.25, 15.2, "not fully relaxed"], [24.0, 14.8, "not fully relaxed"]], "RPBE": [[0.0, -0.2], [3.0, 5.5], [6.0, 10.1], [9.0, 13.6], [12.0, 16.0], [15.0, 17.3], [18.0, 18.1], [21.0, 18.5], [21.75, 12.8, "not fully relaxed"], [22.5, 12.8, "not fully relaxed"], [24.0, 12.1, "not fully relaxed"]]}, "strength_GPa": {"r²SCAN": 22.6, "PBEsol": 22.3, "RPBE": 18.5}, "r²SCAN_at_the_highest_stress": {"mean_sideways_stress_GPa": 14.4, "shear_stress_on_the_plane_GPa": 0.0}, "r²SCAN_structures": {"most_stretched_bond": {"atoms": "Al–Ni", "length_A": {"at_0_percent": 2.55, "at_the_highest_stress": 3.64}, "its_nearer_atom_from_a_boundary_A": 1.6}, "roomiest_hole": {"at_0_percent": {"radius_to_the_nearest_nucleus_A": 2.1, "that_atom's_first_distance_from_a_boundary_A": 2}, "at_the_highest_stress": {"radius_to_the_nearest_nucleus_A": 2.3, "that_atom's_first_distance_from_a_boundary_A": 3}, "at_21_percent_not_fully_relaxed": {"radius_to_the_nearest_nucleus_A": 2.8, "that_atom's_first_distance_from_a_boundary_A": 0}}, "largest_sideways_slip_between_neighbours_A": {"at_the_highest_stress": 0.5, "at_21_percent_not_fully_relaxed": 1.4}}}, "the_boundary_with_B": {"strain_percent_and_stress_GPa": {"r²SCAN": [[0.0, -7.1], [3.0, 1.2], [6.0, 7.7], [9.0, 12.5], [12.0, 15.6], [15.0, 17.7], [18.0, 15.8], [21.0, 18.0], [24.0, 18.6], [24.75, 17.9], [25.5, 17.9], [27.0, 12.7, "not fully relaxed"], [30.0, 11.5, "not fully relaxed"]], "PBEsol": [[0.0, -6.7], [3.0, 1.3], [6.0, 7.7], [9.0, 12.3], [12.0, 15.3], [15.0, 17.5], [18.0, 15.9], [21.0, 17.8], [24.0, 19.2], [24.75, 19.4], [25.5, 19.1], [27.0, 19.0], [30.0, 12.8, "not fully relaxed"]], "RPBE": [[0.0, -5.7], [3.0, 1.2], [6.0, 6.6], [9.0, 10.5], [12.0, 12.9], [15.0, 14.8], [18.0, 13.3], [21.0, 15.0], [24.0, 16.2], [24.75, 14.9], [25.5, 14.8], [27.0, 11.3, "not fully relaxed"]]}, "last_stress_before_it_first_gave_way_GPa": {"r²SCAN": 17.7, "PBEsol": 17.5, "RPBE": 14.8}, "strength_GPa": {"r²SCAN": 18.6, "PBEsol": 19.4, "RPBE": 16.2}, "r²SCAN_at_the_highest_stress": {"mean_sideways_stress_GPa": 11.2, "shear_stress_on_the_plane_GPa": 0.0}, "r²SCAN_structures": {"most_stretched_bond": {"atoms": "Al–Ni", "length_A": {"at_0_percent": 2.39, "at_the_highest_stress": 4.72}, "its_nearer_atom_from_a_boundary_A": 4.6}, "roomiest_hole": {"at_0_percent": {"radius_to_the_nearest_nucleus_A": 2.1, "that_atom's_first_distance_from_a_boundary_A": 0}, "at_the_highest_stress": {"radius_to_the_nearest_nucleus_A": 2.5, "that_atom's_first_distance_from_a_boundary_A": 2}, "at_30_percent_not_fully_relaxed": {"radius_to_the_nearest_nucleus_A": 3.1, "that_atom's_first_distance_from_a_boundary_A": 2}}, "largest_sideways_slip_between_neighbours_A": {"at_the_highest_stress": 1.8, "at_30_percent_not_fully_relaxed": 2.2}}}, "result": {"strength_GPa": {"r²SCAN": 18.6, "PBEsol": 19.4, "RPBE": 16.2}, "change_from_the_clean_boundary_percent": {"r²SCAN": -17.6, "PBEsol": -12.9, "RPBE": -12.4}, "agreement": "The methods span 17% of the highest strength. In r²SCAN, PBEsol and RPBE it's weaker than the clean boundary. In r²SCAN, PBEsol and RPBE a boundary rearranged before its highest stress, so that comparison is less sure."}, "structure": {"about": "The bicrystal at its highest stress, relaxed in r²SCAN, in Cartesian Å. Its boundaries began near 0.5 and 0.0 of its height.", "cell": [[4.048, 0.0, 0.0], [2.024, 6.071, 0.0], [0.0, 0.0, 34.363]], "atoms": ["Al 3.50 3.45 -0.20", "Ni 3.48 1.32 1.00", "Ni 1.49 -0.36 0.92", "Al 1.52 5.15 2.40", "Ni 3.33 3.23 3.11", "Al 1.41 1.94 2.32", "Ni 4.60 2.12 5.43", "Al 2.82 0.38 5.79", "Ni 1.50 4.21 4.68", "Al 4.58 4.04 7.04", "Ni 2.56 2.51 6.99", "Al 4.59 1.36 7.97", "Ni 4.58 6.07 8.58", "Al 2.57 4.71 9.04", "Ni 4.60 3.43 9.60", "Al 2.57 2.07 10.06", "Ni 4.60 0.73 10.49", "Al 4.60 5.42 11.08", "Ni 2.58 4.10 11.65", "Al 4.61 2.70 12.12", "Ni 2.58 1.27 12.53", "Al 2.58 6.28 13.62", "Ni 4.61 4.78 13.56", "Al 2.58 3.32 14.06", "Ni 4.60 2.53 15.15", "Ni 2.58 0.85 15.16", "Al 4.60 4.64 16.35", "Al 2.58 6.67 16.64", "Al 2.58 2.64 16.98", "Ni 2.60 4.76 18.18", "Ni 4.59 6.45 18.10", "Al 4.57 0.94 19.58", "Ni 2.75 2.85 20.29", "Al 4.67 4.15 19.49", "Ni 1.49 3.97 22.61", "Al 3.27 5.71 22.98", "Ni 4.58 1.87 21.86", "Al 1.50 2.05 24.23", "Ni 3.53 3.58 24.18", "Al 1.49 4.73 25.15", "Ni 1.50 0.02 25.77", "Al 3.51 1.38 26.22", "Ni 1.48 2.66 26.79", "Al 3.51 4.02 27.24", "Ni 1.49 5.36 27.68", "Al 1.48 0.67 28.27", "Ni 3.50 1.99 28.83", "Al 1.48 3.38 29.30", "Ni 3.50 4.81 29.71", "Al 3.50 -0.20 30.80", "Ni 1.48 1.30 30.74", "Al 3.50 2.77 31.24", "Ni 1.48 3.56 32.33", "Ni 3.51 5.24 32.35", "Al 1.48 1.45 33.54", "Al 3.51 -0.58 33.82", "B 3.41 3.47 22.10", "B 2.68 2.61 4.92"]}, "notes_on_the_results": {"doubts": ["Of its clean, unstrained form in our DFT code: few or none of the search's random starts led straight to this form, so a lower one may well exist.", "In r²SCAN, PBEsol and RPBE, the boundary with B gave way in part before its highest stress, so that is a rearranged structure's, and may depend much on the steps and the shaking."]}, "run_times": ["r²SCAN stresses of the perfect crystal, for its lattice, in VASP (2 atoms): 147 s on 16 vCPUs (AMD EPYC).", "PBEsol stresses of the perfect crystal, for its lattice, in VASP (2 atoms): 54 s on 16 vCPUs (AMD EPYC).", "RPBE stresses of the perfect crystal, for its lattice, in VASP (2 atoms): 96 s on 16 vCPUs (AMD EPYC).", "r²SCAN relaxation in VASP, 23 runs (56 to 58 atoms): 1,389 to 9,272 s each on 32 vCPUs (AMD EPYC, Intel Xeon).", "r²SCAN single point from other starting moments in VASP, 2 runs (56 to 58 atoms): 1,075 to 1,490 s each on 32 vCPUs (AMD EPYC).", "PBEsol relaxation in VASP, 24 runs (56 to 58 atoms): 686 to 4,981 s each on 32 vCPUs (AMD EPYC, Intel Xeon).", "RPBE relaxation in VASP, 23 runs (56 to 58 atoms): 653 to 4,472 s each on 32 vCPUs (AMD EPYC, Intel Xeon)."]}